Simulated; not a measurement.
{"property": "nucleation of a metal on a surface: a small cluster, flat against heaped", "metal": "Mn", "atoms": 3, "substrate": "bare TaC(100)", "series": ["Mn clusters on bare TaC(100), by the number of atoms", "Clusters of 3 atoms on bare TaC(100), by the metal", "Clusters of 3 Mn atoms, by the substrate"], "slab": "The slab was cut from the bulk crystal, with 4 atomic layers. The lowest 2 are held at the bulk's places. Its cell has 104 atoms. ", "method": "Plane-wave PAW DFT, with a dipole correction, a 3×3 k-mesh and 0.15 eV of Gaussian smearing, from which the energies are extrapolated to none. r²SCAN+rVV10 (cutoff 510 eV) chose the structures. RPBE (420 eV) and PBEsol (420 eV) relaxed those again wherever they give a value, with no wider search. All are on r²SCAN+rVV10's lattice. In the DFT code each final energy had a search for lower electronic states with collinear spins, which doesn't try every magnetic order. There is no spin–orbit, zero-point or thermal term, and no vibrations were calculated. The free atom is in each method's lowest state, which needn't be the real atom's.", "search": "The learned potentials PET-MAD-S v1.6.0 and PET-OMat-S v1.0.0 (with D3) and a third one relaxed 370 random, grown and altered starts, and any that split or came within 4.3 Å of its periodic image was dropped. r²SCAN+rVV10 at 450 eV on a 2×2 k-mesh shifted off Γ began to relax 12 of their low structures, and went on with 6, of which 3 had the full settings. A potential also chose some of the relaxations' steps, but every structure here ends on DFT's own forces (at most 0.06 eV/Å, or 0.08 in the other relaxed methods).", "definitions": "A cluster is heaped if an atom sits on top of others, or stands over 1.2 Å above one and clearly further from the slab, so an upright one counts. Any other is called flat, and can be tilted, puckered or even three-dimensional. Either may be a saddle. One under which a bond of the slab has parted counts apart, as reacted. Reactions, alloying and defects weren't searched for. But for their difference, the energies are of the lower of flat and heaped, and a positive binding is a gain.", "known_errors": "This method missed our own marks against measurements. In r²SCAN+rVV10, dimers' binding on metals had a median error of 47% (0.09 eV; always guessing the measured median gives 34%), too strong in 6 of 14, with the right sign in 10 of 11 changes over 0.1 eV. Lone atoms' binding, nearly all on metals, had a median error of 26% (0.53 eV; always guessing the measured median gives 15%), too strong in 21 of 26, with the right sign in 48 of 62 changes over 0.1 eV. Whether the flat cluster of six is the lower gave the observed wetting in 50 of 59 pairs, and wrongly said 'wets' in 9 and 'does not wet' in 0, while guessing that metals alone are wetted gets 50. No nitride, silica or passivated face was among these. A search of twice the effort from another seed, on 25 random pairs of this sort, ended over 0.1 eV lower for 8 of 129 structures and as much higher for 1 (by at most 1.2 eV, or 11% of that one's binding against free atoms). It found 6 forms that the first hadn't, and missed 3. With a denser mesh (and a metal one layer thicker) or a wider sheet, the binding per atom of 12 clusters of four against free atoms moved by at most 0.09 eV (2%). Heaped less flat moved by at most 0.11 eV (10% of its mean size), but for one case whose new search missed the lowest heap, by 2.0 eV.", "energies_eV": {"heaped less flat, for the whole cluster (positive if flat is lower)": {"r²SCAN+rVV10": 0.9, "RPBE": 0.44, "PBEsol": 0.85}, "binding per atom, against lone adatoms": {"r²SCAN+rVV10": 0.59, "RPBE": 0.57, "PBEsol": 0.66}, "binding of the last atom, against a lone adatom": {"r²SCAN+rVV10": 0.88, "RPBE": 0.78, "PBEsol": 0.88}, "binding per atom, against free atoms": {"r²SCAN+rVV10": 2.78, "RPBE": 2.26, "PBEsol": 3.27}}, "agreement_on_the_sign": {"heaped less flat, for the whole cluster (positive if flat is lower)": "all 3 methods agree", "binding per atom, against lone adatoms": "all 3 methods agree"}, "changes_of_form": ["The methods' values for the flat cluster are of unlike magnetic states, whose atoms' moments sum to 13.3 μB in r²SCAN+rVV10, 12.2 μB in RPBE and 3.3 μB in PBEsol."], "structures_in_r²SCAN+rVV10": {"surface_cell_ang": [[11.35, 0.0], [0.0, 11.35]], "flat": {"shape": "a line", "raised_atoms": 0, "distances_between_neighbours_ang": [2.74, 2.75], "each_atom's_nearest_in_the_slab_ang": ["C 2.02", "C 1.98", "C 2.03"], "heights_over_the_clean_slab's_highest_atom_but_H_ang": [1.94, 1.89, 1.95], "largest_move_of_a_slab_atom_but_H_ang": 0.1, "bader_charge_e": 0.86, "atoms'_Hirshfeld_moments_muB": [4.5, 4.3, 4.5], "moment_of_the_cell_muB": 12.6, "work_function_eV": 3.89, "binding_within_the_cluster_lifted_off_and_frozen_eV": 1.24, "binding_of_that_frozen_cluster_to_the_slab_eV": 7.09, "distance_to_its_periodic_image_ang": 7.4, "atoms_from_its_middle_ang": ["Mn 1.53 2.28 0.02", "Mn 0.00 0.00 -0.04", "Mn -1.53 -2.28 0.02"], "nearest_slab_atoms_ang": ["C 0.00 0.00 -2.02", "C 1.75 2.62 -1.96", "C -1.76 -2.63 -1.96", "Ta -2.25 -0.40 -2.03", "Ta 2.25 0.40 -2.03", "Ta -0.50 2.24 -2.04", "Ta 0.49 -2.24 -2.04", "Ta 3.96 3.07 -2.07", "Ta -3.96 -3.07 -2.07", "Ta 1.32 4.83 -2.08", "Ta -1.32 -4.84 -2.08"]}, "heaped": {"shape": "planar", "raised_atoms": 1, "distances_between_neighbours_ang": [2.53, 2.53, 2.73], "each_atom's_nearest_in_the_slab_ang": ["C 1.97", "C 4.38", "C 1.97"], "heights_over_the_clean_slab's_highest_atom_but_H_ang": [1.89, 4.02, 1.89], "largest_move_of_a_slab_atom_but_H_ang": 0.11, "bader_charge_e": 0.56, "atoms'_Hirshfeld_moments_muB": [4.2, -4.6, 4.2], "moment_of_the_cell_muB": 3.3, "work_function_eV": 3.46, "binding_within_the_cluster_lifted_off_and_frozen_eV": 1.82, "binding_of_that_frozen_cluster_to_the_slab_eV": 5.61, "distance_to_its_periodic_image_ang": 9.2, "atoms_from_its_middle_ang": ["Mn 0.76 1.13 -0.71", "Mn -0.01 0.00 1.42", "Mn -0.76 -1.14 -0.71"], "nearest_slab_atoms_ang": ["C 0.88 1.31 -2.67", "C -0.87 -1.32 -2.67", "Ta -1.38 0.92 -2.71", "Ta 1.39 -0.93 -2.71", "Ta -3.09 -1.77 -2.74", "Ta 3.10 1.76 -2.74", "Ta 0.44 3.53 -2.74", "Ta -0.43 -3.54 -2.74"]}}, "lone_adatom": {"binding_against_the_free_atom_eV": {"r²SCAN+rVV10": 2.19, "RPBE": 1.69, "PBEsol": 2.6}, "in_r²SCAN+rVV10": {"each_atom's_nearest_in_the_slab_ang": ["C 2.02"], "heights_over_the_clean_slab's_highest_atom_but_H_ang": [1.96], "largest_move_of_a_slab_atom_but_H_ang": 0.09, "bader_charge_e": 0.28, "atoms'_Hirshfeld_moments_muB": [4.7], "moment_of_the_cell_muB": 4.1, "work_function_eV": 3.85}}, "free_atom's_unpaired_electrons": {"r²SCAN+rVV10": 5.0, "RPBE": 5.0, "PBEsol": 5.0}, "clean_slab_in_r²SCAN+rVV10": {"work_function_eV": 3.57}, "other_runs": "Those of the lone adatom, the clean slab and the other references are in this pair's record of two atoms, and each smaller cluster's in its own.", "run_times": ["relaxations with a learned potential, and not DFT, 3 runs (107 atoms): 1 to 10 s each on one shared H100.", "search for a cluster's structures on the learned potential PET-MAD-S v1.6.0 (107 atoms): 670 s on 8 vCPUs (AMD EPYC).", "search for a cluster's structures on the learned potential PET-OMat-S v1.0.0 (107 atoms): 337 s on 8 vCPUs (Intel Xeon).", "r²SCAN+rVV10 points of a first look at a cluster, in the DFT code, 3 runs (107 atoms): 21 to 22 s each on one H100.", "r²SCAN+rVV10 points of a first look at a cluster (first steps chosen on PET-MAD-S v1.6.0, corrected to them), in the DFT code, 5 runs (107 atoms): 33 to 56 s each on one H100.", "r²SCAN+rVV10 points of a first look at a cluster (first steps chosen on PET-OMat-S v1.0.0, corrected to them), in the DFT code, 4 runs (107 atoms): 27 to 30 s each on one H100.", "r²SCAN+rVV10 points that relax a cluster, in the DFT code, 2 runs (107 atoms): 16 s each on one H100.", "r²SCAN+rVV10 points that relax a cluster (first steps chosen on PET-MAD-S v1.6.0, corrected to them), in the DFT code, 3 runs (107 atoms): 36 to 58 s each on one H100.", "r²SCAN+rVV10 points that relax a cluster, with the search for lower states, in the DFT code, 2 runs (107 atoms): 68 to 93 s each on one H100.", "r²SCAN+rVV10 points that relax a cluster, with the search for lower states (first steps chosen on PET-MAD-S v1.6.0, corrected to them), in the DFT code (107 atoms): 216 s on one H100.", "RPBE points that relax a cluster, with the search for lower states (first steps chosen on PET-MAD-S v1.6.0, corrected to them), in the DFT code (107 atoms): 83 s on one H100.", "PBEsol points that relax a cluster, with the search for lower states (first steps chosen on PET-MAD-S v1.6.0, corrected to them), in the DFT code (107 atoms): 197 s on one H100.", "r²SCAN+rVV10 single points of a cluster lifted off its slab, with the search for lower states, in the DFT code, 2 runs (3 atoms): 15 s each on one H100.", "RPBE points that relax a cluster, with the search for lower states, in the DFT code (107 atoms): 40 s on one H100.", "PBEsol points that relax a cluster, with the search for lower states, in the DFT code (107 atoms): 53 s on one H100."]}